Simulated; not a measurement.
{"formula": "Zr4SnSb7", "space_group": "Pm", "property": "Bader charges", "method": {"name": "r²SCAN, with Bader's analysis of the density", "program": "our DFT code", "known_error": "In our tests on over 100 crystals, our DFT code's and VASP's mean charges of an element differed by 0.01 e in the median, and by about 0.3 e at most, in perchlorates, where our DFT code's match a calculation with all the electrons."}, "notes": ["Sites are numbered by element in the order of the structure's list, and are given only where an element's atoms differ by 0.05 e or more.", "A Bader charge is not an oxidation state: in a salt it's usually smaller, and in an alloy it also counts how the atoms share the space.", "Our own script averages the atoms' charges, and gives any maximum of the density on a bond between two like atoms of a non-metal or metalloid to those atoms.", "Electrons between the atoms, as in an electride, count as an atom's unless the density has a maximum there.", "The values leave out spin–orbit coupling."], "values": {"mean_charges_e": {"Zr": 1.45, "Sn": -0.33, "Sb": -0.78}, "charges_of_unlike_sites_e": {"Sb1": -0.91, "Sb2": -0.9, "Sb3": -0.55, "Sb4": -0.71, "Sb5": -0.89, "Sb6": -0.56, "Sb7": -0.94}, "mean_basin_volumes_Å3": {"Zr": 15.8, "Sn": 24.5, "Sb": 28.9}}, "structure": {"cell": {"a": 7.401, "b": 4.017, "c": 9.76, "beta": 90}, "sites": [["Zr", "1a", 0, 0, 0], ["Zr", "1a", 0.5003, 0, 0.1807], ["Zr", "1b", 0.0231, 0.5, 0.5035], ["Zr", "1b", 0.5246, 0.5, 0.6759], ["Sn", "1a", 0.3967, 0, 0.8869], ["Sb", "1a", 0.3326, 0, 0.4891], ["Sb", "1a", 0.8332, 0, 0.6922], ["Sb", "1a", 0.8952, 0, 0.2949], ["Sb", "1b", 0.139, 0.5, 0.7969], ["Sb", "1b", 0.1911, 0.5, 0.1892], ["Sb", "1b", 0.6317, 0.5, 0.3854], ["Sb", "1b", 0.6846, 0.5, 0.9878]], "relaxed_in": "r²SCAN", "starting_structure": "a guess, made by putting other elements into another crystal's structure, and relaxing or resizing it with learned potentials"}, "ground_state": {"method": "r²SCAN", "program": "our DFT code", "energy_above_hull_meV_per_atom": 0, "magnetic_order": "none"}, "run_times": {"this_property": ["Our DFT code, r²SCAN single point with Bader charges (12 atoms, 288 k-points): 37 s on 16 vCPUs (AMD EPYC)."]}}